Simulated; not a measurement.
{"reaction": "RuCl4 + N2O → RuOCl4 + N2", "what": "Oxidation in the gas: N2O gives its O to the metal.", "about": "One reaction of two uncharged molecules in the gas. The first is a precursor for atomic layer or chemical vapour deposition, a fragment of one or the product of its earlier exchanges, and the other a co-reactant, etchant, by-product or radical that it may meet. Such reactions run where doses overlap, and are only analogues of those on a surface. The reaction was listed by rule, so the same pair may react faster in another way, and its molecules may never have been made. Each is taken as a monomer, though some, such as BH3 and many of Al's, dimerise. Formulas show which atoms are joined, and no multiple bonds.", "method": {"program": "PySCF 2.15.1, in Gaussian basis sets with density fitting. Elements beyond Kr have scalar-relativistic core potentials, and lighter ones no relativity.", "search": "The learned potential OrbMol-v2 searched each molecule's shapes, conformers and spins. It sought the path from random guesses with the bonds half made, and by drawing the free molecules together, and followed each saddle down on both sides. Isomers of one complex are taken to interconvert freely.", "structures": "The lowest few forms of each molecule and the lowest path's saddles were relaxed in ωB97X-D3(BJ), in def2-TZVP with def2-SVP on C and H. So were that path's intermediates, and the reactants' complex and the deepest one where the potential binds them by over 34 kJ/mol, in one whole spin. That functional also gave the harmonic vibrations (by finite differences), the dipoles, the Mayer bond orders and the Hirshfeld charges, whose free atoms are spherical, spin-restricted Hartree–Fock ones.", "energies": "Single points on those structures in def2-TZVPD, with no counterpoise correction. ωB97M-V is the main method, and each molecule has the spin that is lowest in it. Open shells are unrestricted, and so is a singlet saddle, pair's complex or molecule with a partly filled d shell, where ωB97X-D3(BJ) finds that lower. Those states were tested for stability only in that functional, from which the others start. The d⁰ molecules of Cr, Ru and Os were tested too, unless a doubt says otherwise, but are taken as open shells only where all four functionals prefer that by 8 kJ/mol or more, since exact exchange favours it. Other singlet molecules are restricted and untested. r²SCAN has no exact exchange, and usually puts barriers too low. Spin–orbit coupling is left out, but for the levels of free O, OH and halogen atoms, which are from separate first-order PBE0 runs in our DFT code.", "CCSD(T)": "On restricted Hartree–Fock orbitals with a frozen core, in def2-TZVPP, plus MP2's change on going to def2-QZVPP. It isn't extrapolated to a complete basis. Transition metals' outer s and p shells, and the d shells of Ga to Br and In to I, are correlated in these valence bases with no counterpoise correction, which overbinds their saddles and complexes (by up to 26 kJ/mol, or 39%, in a few tests in MP2).", "thermal_terms": "Ideal gases at 1 bar, of rigid rotors with unscaled harmonic vibrations, each in one conformer. The entropy of modes under about 100 cm⁻¹ is damped by Grimme's formula. All the methods share these terms.", "rates": "Transition-state theory from the free reactants over each saddle, with Eckart's tunnelling. That is in series with their meeting, as hard spheres 5 Å across, and with the products' parting, by detailed balance with such a meeting (or for a single product, with its falling apart at kT/h). They're forward rates, in the limit of high pressure, with any complex in a steady state. An error of 10 kJ/mol changes one eightfold at 300 °C. The shared entropies' error can be tenfold too, and isn't in the spread."}, "known_errors": ["Against measurements on small molecules, ωB97M-V missed three of our five marks. Its reaction enthalpies are off by 7 kJ/mol on average (8%) in 27 cases with no transition metal, which passed, and by 20 (24%) in 14 with one, which missed. Its 16 rates of abstraction are off threefold on average, which passed. Its 12 other rates are off twentyfold, and their changes between like cases by 106%, which missed. The worst are its only two of transition metals: Ti(NMe2)4 with NH3 is ten million times too slow, for no known reason, and Fe(CO)4 with H2, which changes spin, 20,000 times too fast. Its 20 activation energies are off by 7 kJ/mol (42%), which missed. In that order CCSD(T), which lacks that Ti case, is off by 6%, 16%, elevenfold, eightfold and 21%. Four more cases have no calculated rate. Nearly all the rates are of silanes and germanes, and none is of Mo, W, Ru, Rh or Ir, nor of an exchange between centres, a silylation, an addition to an oxo or a transfer of O.", "In 47 random cases with a rate, most of them small, a separate search from other random starts gave one over ten times higher in 1 (2%), by 300,000 times, and over ten times lower in 2.", "DFT refines only the potential's lowest saddle for a stage, unless that fails. "], "molecules": {"RuCl4": {"spin": "singlet", "other_spins_over_it_kJ_mol": {"quintet": {"ωB97M-V": 25.2, "PW6B95-D3(BJ)": 20.9, "PBE0-D3(BJ)": 6.1, "r²SCAN-D4": -11.8}, "triplet": {"ωB97M-V": 33.0, "PW6B95-D3(BJ)": 28.4, "PBE0-D3(BJ)": 22.0, "r²SCAN-D4": 18.0}}, "charges_e": ["Ru +0.51"], "dipole_D": 0.01, "symmetry_number": 12}, "N2O": {"spin": "singlet", "reacting_bonds": ["N–O 1.18 Å, order 1.74"], "charges_e": ["N +0.22"], "dipole_D": 0.16, "symmetry_number": 1}, "RuOCl4": {"spin": "singlet", "reacting_bonds": ["Ru–O 1.59 Å, order 1.93"], "charges_e": ["Ru +0.69"], "dipole_D": 1.09, "symmetry_number": 4}, "N2": {"spin": "singlet", "dipole_D": 0.0, "symmetry_number": 2}}, "reaction_enthalpy_at_298_K_kJ_mol": {"ωB97M-V": -118.3, "PW6B95-D3(BJ)": -107.5, "PBE0-D3(BJ)": -100.7, "r²SCAN-D4": -141.1, "CCSD(T)": -183.9, "range": "83.2 kJ/mol, 64% of their mean size", "signs": "agree"}, "of_which_zero_point_kJ_mol": -3.3, "reaction_entropy_at_298_K_J_mol_K": -18.3, "ωB97M-V_reaction_free_energy_at_1_bar_kJ_mol": {"100 °C": -112.0, "200 °C": -111.2, "300 °C": -110.6, "400 °C": -110.2}, "paths": [{"whole_spin": "singlet", "tries": 560, "path": "The lowest found. A lower one may exist.", "stages": [{"saddle_between": "the reactants' complex and the products' complex, by descents in DFT", "imaginary_mode_cm-1": "774i", "enthalpy_over_the_free_reactants_at_298_K_kJ_mol": {"ωB97M-V": 174.8, "PW6B95-D3(BJ)": 160.4, "PBE0-D3(BJ)": 157.7, "r²SCAN-D4": 101.7, "range": "73.1 kJ/mol, 49% of their mean size", "signs": "agree"}, "of_which_zero_point_kJ_mol": -4.6, "entropy_at_298_K_J_mol_K": -137.2, "parting": ["N–O 1.64 Å, order 0.48"], "forming": ["Ru–O 1.85 Å, order 0.99"], "other_bonds_between_the_two": ["Cl–O 4.05 Å, order 0.12"], "charge_on_the_first_reactants_atoms_e": -0.07, "spin_on_them": -0.1, "structure_Å": "Ru 0.00 0.00 0.00; Cl 0.30 2.18 -0.39; Cl -0.91 -1.81 0.96; Cl 1.03 -0.89 -1.68; Cl 1.58 0.05 1.57; N -2.12 -0.59 -3.45; N -1.57 -0.41 -2.53; O -1.56 0.14 -0.98"}]}], "rates": {"°C": [100, 200, 300, 400], "log10_rate_constant_cm3_per_molecule_and_s": {"ωB97M-V": [-37.9, -32.5, -29.0, -26.5], "PW6B95-D3(BJ)": [-35.8, -30.9, -27.7, -25.4], "PBE0-D3(BJ)": [-35.5, -30.6, -27.4, -25.2], "r²SCAN-D4": [-27.6, -24.5, -22.3, -20.8], "range": [10.3, 8.0, 6.7, 5.7]}, "ωB97M-V_log10_chance_per_collision": [-28.4, -23.1, -19.7, -17.2], "ωB97M-V_limited_at_300_°C_by": "a saddle", "ωB97M-V_tunnelling_factor_at_the_highest_saddle": [1.5, 1.3, 1.2, 1.1]}, "doubts": ["N2O's saddles are easily missed. In 49 such reactions of carbonyls, half as many tries again raised three rates (6%) by two to six powers of ten, so a far faster path may exist.", "Some of these results are doubtful; see the notes after them."], "notes_on_the_results": {"doubts": ["RuCl4 is lower as a quintet in r²SCAN-D4 (12 kJ/mol), but every method's values are for the singlet.", "The singlet saddle mixes spins (⟨S²⟩ is 0.98 in ωB97M-V, for 0), so one determinant describes it poorly, and nothing was projected out."]}, "run_times": ["search over shapes, conformers and spins, with the learned potential OrbMol-v2, 4 runs (2 to 6 atoms): 12 to 31 s each on 4 vCPUs (AMD EPYC, Intel Xeon).", "ωB97X-D3(BJ) relaxations and vibrations, and single points in four functionals, in PySCF, 2 runs (5 to 6 atoms): 3,400 to 4,592 s each on 16 vCPUs (AMD EPYC).", "ωB97X-D3(BJ) relaxations and vibrations, and single points in four functionals, in PySCF, 2 runs (2 to 3 atoms): 9 to 39 s each on 4 vCPUs (AMD EPYC).", "search for a reaction's path, with the learned potential OrbMol-v2, 3 runs (8 atoms): 280 to 437 s each on 16 vCPUs (AMD EPYC).", "ωB97X-D3(BJ) saddle search and vibrations, and single points in four functionals, in PySCF (8 atoms): 6,679 s on 8 vCPUs (AMD EPYC).", "CCSD(T) in a triple-zeta basis, and MP2 in that and a quadruple-zeta one, in PySCF (5 atoms): 392 s on 8 vCPUs (AMD EPYC).", "CCSD(T) in a triple-zeta basis, and MP2 in that and a quadruple-zeta one, in PySCF, 2 runs (2 to 3 atoms): 11 to 19 s each on 4 vCPUs (AMD EPYC).", "CCSD(T) in a triple-zeta basis, and MP2 in that and a quadruple-zeta one, in PySCF (6 atoms): 615 s on 16 vCPUs (AMD EPYC)."]}